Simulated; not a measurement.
{"series": "added HCl, on hydroxylated anatase TiO₂(001), with 4.7 terminal OH per nm²", "what_changes": "the coverage", "about": "These values are gathered from the members' own records, and the series may have further members that aren't given here. A pair of members is compared in the methods that have both. The methods disagree on it if two put it in opposite orders, each by more than any stated margin, and it's otherwise too close to tell if one is within that margin. Signs are counted likewise. A percentage is null where the mean size is within the margin. Agreement between methods doesn't show that they're right.", "quantities": [{"quantity": "the mean energy of HCl(g) → HCl(surface, split or whole), in eV", "methods_and_checks": ["r²SCAN+rVV10, on the lowest structures that a search on learned potentials and DFT's relaxations found. A mean or a change counts from the starting surface. RPBE, rev-vdW-DF2 and HSE06 are single points on the r²SCAN+rVV10 structures and lattice, and of those only rev-vdW-DF2 has dispersion. The cell keeps the untreated lattice, so a modified layer can be strained. Energies have no zero-point, thermal or spin–orbit terms, and none is a barrier. These values haven't been checked against measurements."], "members": [{"member": "0.8 per nm², or 1/9 for each (1×1) cell of the unreconstructed face", "note": "Back bonds broken in the cell: 1. Added atoms that lie beneath a neighbour, other than H on N, O or a halogen: 0. Still whole: 0 of the 1 HCl. Formed, and still on the surface: 1 H₂O (1 bonded to an atom of the surface).", "r²SCAN+rVV10": -1.06, "RPBE": -0.31, "rev-vdW-DF2": -0.86, "HSE06": -0.64}, {"member": "1.6 per nm², or 2/9 for each (1×1) cell of the unreconstructed face", "note": "The added atoms lie on the surface, and break none of its back bonds. Still whole: 0 of the 2 HCl. Formed, and still on the surface: 2 H₂O (2 bonded to an atom of the surface).", "r²SCAN+rVV10": -1.11, "RPBE": -0.33, "rev-vdW-DF2": -0.92, "HSE06": -0.73}, {"member": "3.1 per nm², or 4/9 for each (1×1) cell of the unreconstructed face", "note": "The added atoms lie on the surface, and break none of its back bonds. Still whole: 0 of the 4 HCl. Formed, and still on the surface: 3 H₂O (3 bonded to an atom of the surface).", "r²SCAN+rVV10": -1.13, "RPBE": -0.32, "rev-vdW-DF2": -0.93, "HSE06": -0.76}, {"member": "4.7 per nm², or 2/3 for each (1×1) cell of the unreconstructed face", "note": "The added atoms lie on the surface, and break none of its back bonds. Still whole: 0 of the 6 HCl. Formed, and still on the surface: 3 H₂O (3 bonded to an atom of the surface).", "r²SCAN+rVV10": -1.09, "RPBE": -0.25, "rev-vdW-DF2": -0.88, "HSE06": -0.72}, {"member": "6.2 per nm², or 8/9 for each (1×1) cell of the unreconstructed face", "note": "The added atoms lie on the surface, and break none of its back bonds. Still whole: 1 of the 8 HCl. Formed, and still on the surface: 3 H₂O (3 bonded to an atom of the surface) and 1 H₃O⁺.", "r²SCAN+rVV10": -0.92, "RPBE": -0.17, "rev-vdW-DF2": -0.75, "HSE06": -0.58}], "agreement": {"margin": 0.03, "all methods": {"on_each_member's_sign": {"agree": 5, "disagree": 0}, "on_each_pair's_order": {"agree": 5, "disagree": 1, "too_close_to_tell": 4}}, "RPBE against r²SCAN+rVV10": {"on_each_member's_sign": {"agree": 5, "disagree": 0}, "on_each_pair's_order": {"agree": 5, "disagree": 0, "too_close_to_tell": 5}, "mean_difference": 0.786, "mean_absolute_difference_as_percent_of_the_mean_size": 74.0, "mean_absolute_difference_in_changes_between_members_as_percent_of_their_mean_size": 51.1}, "rev-vdW-DF2 against r²SCAN+rVV10": {"on_each_member's_sign": {"agree": 5, "disagree": 0}, "on_each_pair's_order": {"agree": 7, "disagree": 0, "too_close_to_tell": 3}, "mean_difference": 0.194, "mean_absolute_difference_as_percent_of_the_mean_size": 18.3, "mean_absolute_difference_in_changes_between_members_as_percent_of_their_mean_size": 19.1}, "HSE06 against r²SCAN+rVV10": {"on_each_member's_sign": {"agree": 5, "disagree": 0}, "on_each_pair's_order": {"agree": 7, "disagree": 0, "too_close_to_tell": 3}, "mean_difference": 0.376, "mean_absolute_difference_as_percent_of_the_mean_size": 35.4, "mean_absolute_difference_in_changes_between_members_as_percent_of_their_mean_size": 36.2}}}, {"quantity": "the rise of the vacuum level over the slab's inside, in eV", "methods_and_checks": [{"for": ["0.8 per nm², or 1/9 for each (1×1) cell of the unreconstructed face"], "about": "r²SCAN+rVV10, on the lowest structures that a search on learned potentials and DFT's relaxations found. A mean or a change counts from the starting surface. RPBE, rev-vdW-DF2 and HSE06 are single points on the r²SCAN+rVV10 structures and lattice, and of those only rev-vdW-DF2 has dispersion. The cell keeps the untreated lattice, so a modified layer can be strained. Energies have no zero-point, thermal or spin–orbit terms, and none is a barrier. These values haven't been checked against measurements. A rebuilt layer's shift of levels depends on the structure that its search ended in, which all the methods share. In 76 such layers a second search moved it by a mean 22% (0.24 eV) in r²SCAN+rVV10, and by up to 2 eV, with a change of sign. It moved 78 plain overlayers' shifts by a mean 4%, and seven of those by 0.05 to 0.5 eV."}, {"for": ["1.6 per nm², or 2/9 for each (1×1) cell of the unreconstructed face", "3.1 per nm², or 4/9 for each (1×1) cell of the unreconstructed face", "4.7 per nm², or 2/3 for each (1×1) cell of the unreconstructed face", "6.2 per nm², or 8/9 for each (1×1) cell of the unreconstructed face"], "about": "r²SCAN+rVV10, on the lowest structures that a search on learned potentials and DFT's relaxations found. A mean or a change counts from the starting surface. RPBE, rev-vdW-DF2 and HSE06 are single points on the r²SCAN+rVV10 structures and lattice, and of those only rev-vdW-DF2 has dispersion. The cell keeps the untreated lattice, so a modified layer can be strained. Energies have no zero-point, thermal or spin–orbit terms, and none is a barrier. These values haven't been checked against measurements."}], "members": [{"member": "0.8 per nm², or 1/9 for each (1×1) cell of the unreconstructed face", "r²SCAN+rVV10": -0.25, "RPBE": -0.22, "rev-vdW-DF2": -0.24, "HSE06": -0.28}, {"member": "1.6 per nm², or 2/9 for each (1×1) cell of the unreconstructed face", "r²SCAN+rVV10": -0.15, "RPBE": -0.1, "rev-vdW-DF2": -0.14, "HSE06": -0.18}, {"member": "3.1 per nm², or 4/9 for each (1×1) cell of the unreconstructed face", "r²SCAN+rVV10": 0.16, "RPBE": 0.22, "rev-vdW-DF2": 0.16, "HSE06": 0.11}, {"member": "4.7 per nm², or 2/3 for each (1×1) cell of the unreconstructed face", "r²SCAN+rVV10": 0.59, "RPBE": 0.66, "rev-vdW-DF2": 0.57, "HSE06": 0.54}, {"member": "6.2 per nm², or 8/9 for each (1×1) cell of the unreconstructed face", "r²SCAN+rVV10": 0.2, "RPBE": 0.27, "rev-vdW-DF2": 0.19, "HSE06": 0.13}], "agreement": {"margin": 0.03, "all methods": {"on_each_member's_sign": {"agree": 5, "disagree": 0}, "on_each_pair's_order": {"agree": 9, "disagree": 0, "too_close_to_tell": 1}}, "RPBE against r²SCAN+rVV10": {"on_each_member's_sign": {"agree": 5, "disagree": 0}, "on_each_pair's_order": {"agree": 10, "disagree": 0}, "mean_difference": 0.056, "mean_absolute_difference_as_percent_of_the_mean_size": 20.7, "mean_absolute_difference_in_changes_between_members_as_percent_of_their_mean_size": 4.9}, "rev-vdW-DF2 against r²SCAN+rVV10": {"on_each_member's_sign": {"agree": 5, "disagree": 0}, "on_each_pair's_order": {"agree": 9, "disagree": 0, "too_close_to_tell": 1}, "mean_difference": -0.002, "mean_absolute_difference_as_percent_of_the_mean_size": 3.7, "mean_absolute_difference_in_changes_between_members_as_percent_of_their_mean_size": 3.9}, "HSE06 against r²SCAN+rVV10": {"on_each_member's_sign": {"agree": 5, "disagree": 0}, "on_each_pair's_order": {"agree": 9, "disagree": 0, "too_close_to_tell": 1}, "mean_difference": -0.046, "mean_absolute_difference_as_percent_of_the_mean_size": 17.0, "mean_absolute_difference_in_changes_between_members_as_percent_of_their_mean_size": 4.9}}}, {"quantity": "the energy to take off H₂O(g), in eV", "methods_and_checks": ["r²SCAN+rVV10. Each value is one local removal from the lowest structure that a search found, with ligands from within 5 Å. What stays behind was only relaxed, so a value is an upper bound, and can jump by several eV between members with the atom that was within reach and how well its hole heals. All the methods share those structures, so their agreement doesn't make such a jump a trend in etching. None has been checked against a measurement. RPBE, rev-vdW-DF2 and HSE06 are single points on the r²SCAN+rVV10 structures and lattice, and of those only rev-vdW-DF2 has dispersion. The cell keeps the untreated lattice, so a modified layer can be strained. Energies have no zero-point, thermal or spin–orbit terms, and none is a barrier."], "members": [{"member": "0.8 per nm², or 1/9 for each (1×1) cell of the unreconstructed face", "note": "Bonds cut: 1 Ti–O. It had 2 of its 2 ligands already.", "r²SCAN+rVV10": 0.97, "RPBE": 0.16, "rev-vdW-DF2": 0.78, "HSE06": 0.55}, {"member": "1.6 per nm², or 2/9 for each (1×1) cell of the unreconstructed face", "note": "Bonds cut: 2 Ti–O and 1 O–H. It had 1 of its 2 ligands, and took 1 from other atoms.", "r²SCAN+rVV10": 0.95, "RPBE": 0.29, "rev-vdW-DF2": 0.78, "HSE06": 0.64}, {"member": "3.1 per nm², or 4/9 for each (1×1) cell of the unreconstructed face", "note": "Bonds cut: 1 Ti–O. It had 2 of its 2 ligands already.", "r²SCAN+rVV10": 1.35, "RPBE": 0.69, "rev-vdW-DF2": 1.18, "HSE06": 1.09}, {"member": "4.7 per nm², or 2/3 for each (1×1) cell of the unreconstructed face", "note": "Bonds cut: 1 Ti–O. It had 2 of its 2 ligands already.", "r²SCAN+rVV10": 1.38, "RPBE": 0.62, "rev-vdW-DF2": 1.2, "HSE06": 1.09}, {"member": "6.2 per nm², or 8/9 for each (1×1) cell of the unreconstructed face", "note": "Bonds cut: 1 Ti–O. It had 2 of its 2 ligands already.", "r²SCAN+rVV10": 0.83, "RPBE": -0.04, "rev-vdW-DF2": 0.63, "HSE06": 0.49}], "agreement": {"margin": 0.03, "all methods": {"on_each_member's_sign": {"agree": 4, "disagree": 1}, "on_each_pair's_order": {"agree": 8, "disagree": 0, "too_close_to_tell": 2}}, "RPBE against r²SCAN+rVV10": {"on_each_member's_sign": {"agree": 4, "disagree": 1}, "on_each_pair's_order": {"agree": 8, "disagree": 0, "too_close_to_tell": 2}, "mean_difference": -0.752, "mean_absolute_difference_as_percent_of_the_mean_size": 68.6, "mean_absolute_difference_in_changes_between_members_as_percent_of_their_mean_size": 38.0}, "rev-vdW-DF2 against r²SCAN+rVV10": {"on_each_member's_sign": {"agree": 5, "disagree": 0}, "on_each_pair's_order": {"agree": 8, "disagree": 0, "too_close_to_tell": 2}, "mean_difference": -0.182, "mean_absolute_difference_as_percent_of_the_mean_size": 16.6, "mean_absolute_difference_in_changes_between_members_as_percent_of_their_mean_size": 5.3}, "HSE06 against r²SCAN+rVV10": {"on_each_member's_sign": {"agree": 5, "disagree": 0}, "on_each_pair's_order": {"agree": 8, "disagree": 0, "too_close_to_tell": 2}, "mean_difference": -0.324, "mean_absolute_difference_as_percent_of_the_mean_size": 29.6, "mean_absolute_difference_in_changes_between_members_as_percent_of_their_mean_size": 24.7}}}, {"quantity": "the energy to take off TiCl₄(g), in eV", "methods_and_checks": ["r²SCAN+rVV10. Each value is one local removal from the lowest structure that a search found, with ligands from within 5 Å. What stays behind was only relaxed, so a value is an upper bound, and can jump by several eV between members with the atom that was within reach and how well its hole heals. All the methods share those structures, so their agreement doesn't make such a jump a trend in etching. None has been checked against a measurement. RPBE, rev-vdW-DF2 and HSE06 are single points on the r²SCAN+rVV10 structures and lattice, and of those only rev-vdW-DF2 has dispersion. The cell keeps the untreated lattice, so a modified layer can be strained. Energies have no zero-point, thermal or spin–orbit terms, and none is a barrier."], "members": [{"member": "4.7 per nm², or 2/3 for each (1×1) cell of the unreconstructed face", "note": "Bonds cut: 6 Ti–O and 4 Ti–Cl. It had none of its 4 ligands, and took 4 from other atoms.", "r²SCAN+rVV10": 4.53, "RPBE": 1.39, "rev-vdW-DF2": 3.73, "HSE06": 3.32}, {"member": "6.2 per nm², or 8/9 for each (1×1) cell of the unreconstructed face", "note": "Bonds cut: 5 Ti–O, 3 Ti–Cl and 1 Cl–H. It had 1 of its 4 ligands, and took 3 from other atoms.", "r²SCAN+rVV10": 2.84, "RPBE": 0.07, "rev-vdW-DF2": 2.25, "HSE06": 1.64}], "agreement": {"margin": 0.03, "all methods": {"on_each_member's_sign": {"agree": 2, "disagree": 0}, "on_each_pair's_order": {"agree": 1, "disagree": 0}}, "RPBE against r²SCAN+rVV10": {"on_each_member's_sign": {"agree": 2, "disagree": 0}, "on_each_pair's_order": {"agree": 1, "disagree": 0}, "mean_difference": -2.96, "mean_absolute_difference_as_percent_of_the_mean_size": 80.2, "mean_absolute_difference_in_changes_between_members_as_percent_of_their_mean_size": 21.9}, "rev-vdW-DF2 against r²SCAN+rVV10": {"on_each_member's_sign": {"agree": 2, "disagree": 0}, "on_each_pair's_order": {"agree": 1, "disagree": 0}, "mean_difference": -0.695, "mean_absolute_difference_as_percent_of_the_mean_size": 18.9, "mean_absolute_difference_in_changes_between_members_as_percent_of_their_mean_size": 12.4}, "HSE06 against r²SCAN+rVV10": {"on_each_member's_sign": {"agree": 2, "disagree": 0}, "on_each_pair's_order": {"agree": 1, "disagree": 0}, "mean_difference": -1.21, "mean_absolute_difference_as_percent_of_the_mean_size": 32.7, "mean_absolute_difference_in_changes_between_members_as_percent_of_their_mean_size": 0.6}}}]}